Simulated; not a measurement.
{"formula": "SrRuSn4", "space_group": "I4/mcm", "property": "plasma frequency and Fermi velocity", "method": {"name": "r²SCAN", "program": "The DFT code and BoltzTraP2 26.3.1", "known_error": "In our tests on 28 metals, its plasma frequencies missed the measured ones by 13% in the median and were mostly too high, most of all in the magnets Fe and FeSn, at 1.7 and 2.6 times the measured."}, "notes": ["BoltzTraP2 interpolated the bands from 84 irreducible k-points. The sums over the Fermi surface are at 300 K, without spin–orbit coupling. The plasma frequency is Drude's, unscreened. All electrons are taken to have one mean free path λ, which isn't calculated. Correlations that make electrons heavier are left out."], "values": {"plasma_frequency_eV": 2.17, "rms_fermi_velocity_1e5_m_per_s": 3.87, "resistivity_times_mean_free_path_1e-16_ohm_m2": 45.1, "lowest_plasma_frequency_eV": 1.73, "highest_plasma_frequency_eV": 2.85, "resistivity_times_mean_free_path_along_best_axis_1e-16_ohm_m2": 26.3, "resistivity_times_mean_free_path_along_worst_axis_1e-16_ohm_m2": 70.2}, "structure": {"cell": {"a": 6.771, "c": 14.008}, "sites": [["Sr", "4c", 0, 0, 0], ["Ru", "4a", 0, 0, 0.25], ["Sn", "16l", 0.1584, 0.6584, 0.1652]], "relaxed_in": "r²SCAN", "starting_structure": "a guess, made by putting other elements into another crystal's structure, and relaxing or resizing it with learned potentials"}, "ground_state": {"method": "r²SCAN", "program": "dft", "energy_above_hull_meV_per_atom": 81, "magnetic_order": "none"}, "notes_on_the_results": {"notes": ["The plasma frequency is 1.73 eV in the ab plane and 2.85 along c, with a root mean square of 2.17. On their own k-mesh, these sums have 0.32 states per eV and atom at the Fermi level.", "The resistivity times λ is 70.2 × 10⁻¹⁶ Ω m² in the ab plane and 26.3 along c, with a harmonic mean of 45.1."]}, "run_times": {"this_property": ["r²SCAN single point with band energies (12 atoms, 147 k-points, bands at 30 k-points): 26 s on 4 vCPUs (AMD EPYC).", "r²SCAN single point with band energies, 2 runs (12 atoms, 147 k-points): 13 s (bands at 84 k-points) and 66 s (bands at 320 k-points) on 16 vCPUs (Intel Xeon).", "BoltzTraP2, band interpolation and Boltzmann transport, 2 runs (12 atoms, 6 bands): 4 s (30 irreducible k-points) and 4 s (84 irreducible k-points) on 4 vCPUs (AMD EPYC).", "Together these used 23 vCPU-minutes."]}}